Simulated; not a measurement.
{"formula": "Cu6NbWTe8", "space_group": "P-4m2", "property": "magnetic ground state among collinear orders", "method": {"name": "r²SCAN+rVV10", "program": "dft", "known_error": "On metals with no moment on V to Ni or in an f shell in our tests, it told rightly whether a magnet has a net moment or is an antiferromagnet in 4 of 7, gave moments to 7 of 18 that have no magnetic order, and made weak magnets' moments several times too large. Its competing phases and elements may have used any of our builds. Put on one zero, their energies agreed within 0.13 meV per atom in nine of ten, but about one magnetic run in fifty ended in another state."}, "notes": ["The moments are spins alone, and a site's is that within a sphere whose radius is about 0.4 of its atom's shortest bond.", "A label such as Cu1 counts that element's sites, in the structure's order.", "The values with spin–orbit coupling rest on a further run, with no atom moved and the spins started along c. All the others leave it out.", "The polarisation is averaged over about 0.1 eV.", "The magnetic orders were compared without spin–orbit coupling, which is strong on W, and can change which is lowest.", "r²SCAN+rVV10 can give a metal moments that are too large, or that the real one lacks, and can choose the wrong order."], "caution": "Some of these results are doubtful; see the notes after them.", "values": {"magnetic_order": "ferromagnetic", "kind_of_order_is_decided_in_this_method": false, "net_moment_μB_per_formula_unit": 0.92, "magnetisation_T": 0.026, "site_moments_μB": {"Cu1": 0.04, "Nb": 0.07, "W": 0.46}, "spin_polarisation_at_fermi_level_percent": 69, "with_spin_orbit": {"sizes_of_spin_moments_μB": {"W": 0.35}, "net_spin_moment_μB_per_formula_unit": 0.67}, "without_it_on_the_same_k_points": {"sizes_of_spin_moments_μB": {"W": 0.41}, "net_spin_moment_μB_per_formula_unit": 0.8}, "list_of_orders": [{"order": "spins opposed in none of the W–W pairs at 5.91 Å and half at 8.28 Å", "energy_meV_per_magnetic_atom": -1.4}, {"order": "parallel spins", "energy_meV_per_magnetic_atom": 0}, {"order": "spins opposed in half of the W–W pairs at 5.91 Å and none at 8.28 Å", "energy_meV_per_magnetic_atom": 3.8}, {"order": "spins opposed in none of the W–W pairs at 5.91 Å and all at 8.28 Å", "energy_meV_per_magnetic_atom": 7.4}, {"order": "spins opposed in all of the W–W pairs at 5.91 Å and none at 8.28 Å", "energy_meV_per_magnetic_atom": 18.3}]}, "structure": {"cell": {"a": 8.283, "c": 5.912}, "sites": [["Cu", "1a", 0, 0, 0], ["Cu", "1b", 0.5, 0.5, 0], ["Cu", "4i", 0.2492, 0.2492, 0.5], ["Nb", "1c", 0.5, 0.5, 0.5], ["W", "1d", 0, 0, 0.5], ["Te", "4j", 0.2572, 0, 0.2419], ["Te", "4k", 0.2384, 0.5, 0.2391]], "relaxed_in": "r²SCAN+rVV10", "starting_structure": "a guess, made by putting other elements into another crystal's structure, and relaxing or resizing it with learned potentials"}, "ground_state": {"method": "r²SCAN+rVV10", "program": "dft", "energy_above_hull_meV_per_atom": 40}, "notes_on_the_results": {"notes": ["By their coarse meshes of k-points, the list's energies can be several meV off.", "The magnetic order is undecided, since the lowest states are too close to rank with confidence. One of them has opposed spins and no net moment, and the values are for another.", "This is the lowest state found from ten collinear starts. The list's distances and energies, per W, are from rougher runs with fewer k-points, on the structure relaxed from parallel spins. With the full k-points, and relaxed only where that promised a gain, the best other state lies 2.2 meV per W higher. The list leaves out further states, from +21 up.", "The ground state's Fermi level lies about 0.4 eV above a gap of about 0.7 eV, with 1 electron between them for every 16 atoms. It isn't a half-metal: the minority spin has a gap of 0.97 eV, but the Fermi level lies 0.09 eV above it."]}}